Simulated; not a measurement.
{"formula": "YAgP2Se6", "space_group": "P-31c", "property": "Bader charges", "method": {"name": "r²SCAN+rVV10, with Bader's analysis of the density", "program": "our DFT code", "known_error": "In our tests on over 100 crystals, our DFT code's and VASP's mean charges of an element differed by 0.01 e in the median, and by about 0.3 e at most, in perchlorates, where our DFT code's match a calculation with all the electrons."}, "notes": ["A Bader charge is not an oxidation state: in a salt it's usually smaller, and in an alloy it also counts how the atoms share the space.", "Our own script averages the atoms' charges, and gives any maximum of the density on a bond between two like atoms of a non-metal or metalloid to those atoms.", "The remaining notes are on the crystal's structure and ground state.", "r²SCAN+rVV10 puts Cu's and Ag's filled d levels too high, so such a compound's gap is typically 0.6 to 1.1 eV too narrow, and can close."], "values": {"mean_charges_e": {"Ag": 0.35, "Y": 1.95, "P": 0.44, "Se": -0.53}, "mean_basin_volumes_Å3": {"Ag": 20.3, "Y": 15.3, "P": 14.9, "Se": 31.6}}, "structure": {"cell": {"a": 6.601, "c": 13.504}, "sites": [["Ag", "2c", "1/3", "2/3", 0.25], ["Y", "2a", 0, 0, 0.25], ["P", "4f", "1/3", "2/3", 0.6663], ["Se", "12i", 0.0195, 0.3477, 0.6173]], "relaxed_in": "r²SCAN+rVV10", "starting_structure": "a guess, made by putting other elements into another crystal's structure, and relaxing or resizing it with learned potentials"}, "ground_state": {"method": "r²SCAN+rVV10", "program": "our DFT code", "energy_above_hull_meV_per_atom": 0, "magnetic_order": "none"}, "run_times": {"this_property": ["Our DFT code, r²SCAN+rVV10 single point with Bader charges (20 atoms, 108 k-points): 17 s on 16 vCPUs (AMD EPYC)."]}}